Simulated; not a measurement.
{"property": "nucleation of a metal on a surface: a small cluster, flat against heaped", "metal": "Sb", "atoms": 3, "substrate": "bare TiN(100)", "series": ["Sb clusters on bare TiN(100), by the number of atoms", "Clusters of 3 atoms on bare TiN(100), by the metal", "Clusters of 3 Sb atoms, by the substrate"], "slab": "The slab was cut from the bulk crystal, with 4 atomic layers. The lowest 2 are held at the bulk's places. Its cell has 104 atoms. ", "method": "Plane-wave PAW DFT, with a dipole correction, a 3×3 k-mesh and 0.15 eV of Gaussian smearing, from which the energies are extrapolated to none. r²SCAN+rVV10 (cutoff 510 eV) chose the structures. RPBE (510 eV) and PBEsol (510 eV) relaxed those again wherever they give a value, with no wider search. All are on r²SCAN+rVV10's lattice. In the DFT code each final energy had a search for lower electronic states with collinear spins, which doesn't try every magnetic order. There is no spin–orbit, zero-point or thermal term, and no vibrations were calculated. The free atom is in each method's lowest state, which needn't be the real atom's.", "search": "The learned potentials PET-MAD-S v1.6.0 and PET-OMat-S v1.0.0 (with D3) and a third one relaxed 370 random, grown and altered starts, and any that split or came within 4.3 Å of its periodic image was dropped. r²SCAN+rVV10 at 450 eV on a 2×2 k-mesh shifted off Γ began to relax 14 of their low structures, and went on with 5, of which 2 had the full settings. A potential also chose some of the relaxations' steps, but every structure here ends on DFT's own forces (at most 0.06 eV/Å, or 0.08 in the other relaxed methods).", "definitions": "A cluster is heaped if an atom sits on top of others, or stands over 1.2 Å above one and clearly further from the slab, so an upright one counts. Any other is called flat, and can be tilted, puckered or even three-dimensional. Either may be a saddle. One under which a bond of the slab has parted counts apart, as reacted. Reactions, alloying and defects weren't searched for. But for their difference, the energies are of the lower of flat and heaped, and a positive binding is a gain.", "known_errors": "This method missed our own marks against measurements. In r²SCAN+rVV10, dimers' binding on metals had a median error of 47% (0.09 eV; always guessing the measured median gives 34%), too strong in 6 of 14, with the right sign in 10 of 11 changes over 0.1 eV. Lone atoms' binding, nearly all on metals, had a median error of 26% (0.53 eV; always guessing the measured median gives 15%), too strong in 21 of 26, with the right sign in 48 of 62 changes over 0.1 eV. Whether the flat cluster of six is the lower gave the observed wetting in 50 of 59 pairs, and wrongly said 'wets' in 9 and 'does not wet' in 0, while guessing that metals alone are wetted gets 50. No nitride, silica or passivated face was among these. A search of twice the effort from another seed, on 25 random pairs of this sort, ended over 0.1 eV lower for 8 of 129 structures and as much higher for 1 (by at most 1.2 eV, or 11% of that one's binding against free atoms). It found 6 forms that the first hadn't, and missed 3. With a denser mesh (and a metal one layer thicker) or a wider sheet, the binding per atom of 12 clusters of four against free atoms moved by at most 0.09 eV (2%). Heaped less flat moved by at most 0.11 eV (10% of its mean size), but for one case whose new search missed the lowest heap, by 2.0 eV.", "energies_eV": {"heaped less flat, for the whole cluster (positive if flat is lower)": {"r²SCAN+rVV10": 1.18, "PBEsol": 1.11}, "binding per atom, against lone adatoms": {"r²SCAN+rVV10": 0.14, "RPBE": 0.36, "PBEsol": 0.14}, "binding of the last atom, against a lone adatom": {"r²SCAN+rVV10": 0.71, "RPBE": 0.95, "PBEsol": 0.71}, "binding per atom, against free atoms": {"r²SCAN+rVV10": 2.82, "RPBE": 2.21, "PBEsol": 2.94}}, "agreement_on_the_sign": {"heaped less flat, for the whole cluster (positive if flat is lower)": "all 2 methods agree", "binding per atom, against lone adatoms": "all 3 methods agree"}, "changes_of_form": ["In RPBE the heaped cluster became flat."], "structures_in_r²SCAN+rVV10": {"surface_cell_ang": [[10.77, 0.0], [0.0, 10.77]], "flat": {"shape": "planar", "raised_atoms": 0, "distances_between_neighbours_ang": [2.79, 2.85, 2.85], "each_atom's_nearest_in_the_slab_ang": ["Ti 2.92", "Ti 2.91", "Ti 3.04, Ti 3.06, N 3.13, N 3.22"], "heights_over_the_clean_slab's_highest_atom_but_H_ang": [2.84, 2.84, 2.66], "largest_move_of_a_slab_atom_but_H_ang": 0.15, "bader_charge_e": -0.92, "atoms'_Hirshfeld_moments_muB": [0.0, 0.0, 0.0], "moment_of_the_cell_muB": 0.0, "work_function_eV": 4.38, "binding_within_the_cluster_lifted_off_and_frozen_eV": 5.07, "binding_of_that_frozen_cluster_to_the_slab_eV": 3.4, "distance_to_its_periodic_image_ang": 7.9, "atoms_from_its_middle_ang": ["Sb 0.69 -1.47 0.06", "Sb -1.62 0.10 0.06", "Sb 0.93 1.37 -0.12"], "nearest_slab_atoms_ang": ["Ti -2.03 -0.34 -2.79", "Ti 0.46 -2.01 -2.79", "Ti 2.09 0.48 -2.79", "Ti -0.36 2.12 -2.79", "N 1.74 2.61 -2.88", "N 0.03 0.05 -2.92"]}, "heaped": {"shape": "planar", "raised_atoms": 1, "distances_between_neighbours_ang": [2.77, 2.77, 2.95], "each_atom's_nearest_in_the_slab_ang": ["N 5.09", "Ti 3.00, Ti 3.04, N 3.07, N 3.12", "Ti 3.00, Ti 3.04, N 3.07, N 3.12"], "heights_over_the_clean_slab's_highest_atom_but_H_ang": [4.9, 2.57, 2.57], "largest_move_of_a_slab_atom_but_H_ang": 0.18, "bader_charge_e": -0.85, "atoms'_Hirshfeld_moments_muB": [0.7, 0.0, 0.0], "moment_of_the_cell_muB": 1.1, "work_function_eV": 4.1, "binding_within_the_cluster_lifted_off_and_frozen_eV": 5.12, "binding_of_that_frozen_cluster_to_the_slab_eV": 2.18, "distance_to_its_periodic_image_ang": 8.5, "atoms_from_its_middle_ang": ["Sb -0.09 -0.15 1.55", "Sb -1.18 0.89 -0.78", "Sb 1.28 -0.75 -0.78"], "nearest_slab_atoms_ang": ["Ti 0.48 -1.98 -3.39", "Ti -2.00 -0.33 -3.39", "Ti 2.14 0.51 -3.40", "Ti -0.34 2.16 -3.40", "N -2.44 1.77 -3.43", "N 2.58 -1.58 -3.43", "N 0.07 0.09 -3.53"]}}, "lone_adatom": {"binding_against_the_free_atom_eV": {"r²SCAN+rVV10": 2.68, "RPBE": 1.85, "PBEsol": 2.81}, "in_r²SCAN+rVV10": {"each_atom's_nearest_in_the_slab_ang": ["N 2.14"], "heights_over_the_clean_slab's_highest_atom_but_H_ang": [2.01], "largest_move_of_a_slab_atom_but_H_ang": 0.12, "bader_charge_e": -0.28, "atoms'_Hirshfeld_moments_muB": [0.0], "moment_of_the_cell_muB": 0.0, "work_function_eV": 3.33}}, "free_atom's_unpaired_electrons": {"r²SCAN+rVV10": 3.0, "RPBE": 3.0, "PBEsol": 3.0}, "clean_slab_in_r²SCAN+rVV10": {"work_function_eV": 2.77}, "other_runs": "Those of the lone adatom, the clean slab and the other references are in this pair's record of two atoms, and each smaller cluster's in its own.", "run_times": ["relaxations with a learned potential, and not DFT, 4 runs (107 atoms): 1 to 16 s each on one shared H100.", "search for a cluster's structures on the learned potential PET-MAD-S v1.6.0 (107 atoms): 379 s on 8 vCPUs (AMD EPYC).", "search for a cluster's structures on the learned potential PET-OMat-S v1.0.0 (107 atoms): 302 s on 8 vCPUs (Intel Xeon).", "r²SCAN+rVV10 points of a first look at a cluster, in the DFT code, 6 runs (107 atoms): 68 to 149 s each on 8 vCPUs (AMD EPYC, AMD EPYC 9755, Intel Xeon).", "r²SCAN+rVV10 points of a first look at a cluster (first steps chosen on PET-MAD-S v1.6.0, corrected to them), in the DFT code, 6 runs (107 atoms): 91 to 240 s each on 8 vCPUs (AMD EPYC, Intel Xeon).", "r²SCAN+rVV10 points of a first look at a cluster (first steps chosen on PET-OMat-S v1.0.0, corrected to them), in the DFT code, 2 runs (107 atoms): 249 to 284 s each on 8 vCPUs (Intel Xeon).", "r²SCAN+rVV10 points that relax a cluster (first steps chosen on PET-MAD-S v1.6.0, corrected to them), in the DFT code, 2 runs (107 atoms): 111 to 1,997 s each on 8 vCPUs (AMD EPYC, Intel Xeon).", "r²SCAN+rVV10 points that relax a cluster, with the search for lower states (first steps chosen on PET-MAD-S v1.6.0, corrected to them), in the DFT code, 2 runs (107 atoms): 848 to 2,513 s each on 32 vCPUs (Intel Xeon).", "RPBE points that relax a cluster, with the search for lower states (first steps chosen on PET-MAD-S v1.6.0, corrected to them), in the DFT code, 2 runs (107 atoms): 304 to 895 s each on 32 vCPUs (AMD EPYC).", "PBEsol points that relax a cluster, with the search for lower states (first steps chosen on PET-MAD-S v1.6.0, corrected to them), in the DFT code, 2 runs (107 atoms): 465 to 722 s each on 32 vCPUs (AMD EPYC 9755, Intel Xeon).", "r²SCAN+rVV10 single points of a cluster lifted off its slab, with the search for lower states, in the DFT code, 2 runs (3 atoms): 133 to 139 s each on 8 vCPUs (Intel Xeon)."]}